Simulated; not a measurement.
{"formula": "FrRuF6", "space_group": "R-3m", "property": "magnetic ground state among collinear orders", "method": {"name": "r²SCAN", "program": "dft", "known_error": "On insulators without a U in our tests, it told rightly whether a magnet has a net moment or is an antiferromagnet in 124 of 135, missed measured ordered moments by 0.4 μB on average, and gave an order to 9 of 22 that really have none."}, "notes": ["The moments are spins alone, and a site's is that within a sphere whose radius is about 0.4 of its atom's shortest bond. That holds only a third to three quarters of a 4d or 5d ion's spin.", "The values with spin–orbit coupling rest on a further run, with no atom moved and the spins started along c. All the others leave it out.", "Nearly all the compounds of Fr from which the hull is built are copies of like elements' compounds, so a missing competing phase is likelier than usual.", "With spin–orbit coupling a gap in r²SCAN is usually too narrow, so it needn't be nearer the real one than the gap without.", "The magnetic orders were compared without spin–orbit coupling, which is strong on Ru, and can change which is lowest."], "caution": "Some of these results are doubtful; see the notes after them.", "structure": {"cell": {"a": 8.12, "c": 8.151}, "sites": [["Fr", "3a", 0, 0, 0], ["Ru", "3b", 0, 0, 0.5], ["F", "18h", 0.1077, 0.8923, 0.6343]], "relaxed_in": "r²SCAN", "starting_structure": "a guess, made by putting other elements into another crystal's structure, with its cell estimated from like compounds, by learned potentials and a fit to DFT's volumes"}, "values": {"magnetic_order": "antiferromagnetic", "kind_of_order_is_decided_in_this_method": true, "net_moment_μB_per_formula_unit": 0.0, "site_moments_μB": {"Ru": [1.63, -1.63], "F": [0.12, -0.12]}, "with_spin_orbit": {"sizes_of_spin_moments_μB": {"Ru": 1.62}}, "without_it_on_the_same_k_points": {"sizes_of_spin_moments_μB": {"Ru": 1.63}}, "list_of_orders": [{"order": "the ground state's order (spins opposed in all of the Ru–Ru pairs at 5.42 Å)", "energy_meV_per_magnetic_atom": -1.0}, {"order": "spins opposed in 2/3 of the Ru–Ru pairs at 5.42 Å", "energy_meV_per_magnetic_atom": -0.6}, {"order": "spins opposed in half of the Ru–Ru pairs at 5.42 Å", "energy_meV_per_magnetic_atom": -0.5}, {"order": "spins opposed in 1/3 of the Ru–Ru pairs at 5.42 Å", "energy_meV_per_magnetic_atom": -0.4}, {"order": "parallel spins", "energy_meV_per_magnetic_atom": 0}]}, "ground_state": {"method": "r²SCAN", "program": "dft", "energy_above_hull_meV_per_atom": 0}, "notes_on_the_results": {"notes": ["By their coarse meshes of k-points, the list's energies can be several meV off.", "Spins are opposed in all of the Ru–Ru pairs at 5.42 Å and in none at 7.18 Å. The spins form alternating (001) layers, 2.7 Å apart.", "This is the lowest state found from six collinear starts. The list's distances and energies, per Ru, are from rougher runs with fewer k-points, on the structure relaxed from parallel spins. With the full k-points, and relaxed only where that promised a gain, this state lies 1.0 meV per Ru below parallel spins. Relaxing this order promised next to no gain, so its structure is the one to which the parallel start relaxed. The list leaves out the state without moments, which lies at +1690.", "Without a U, the gap in r²SCAN of a compound with moments on an open d shell can be several times too narrow."]}}